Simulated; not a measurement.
{"subject": "Segregation of Hf to the Σ9 (221)[1-10] symmetric tilt boundary of Mo (bcc)", "series": ["Guests at the Σ9 (221)[1-10] symmetric tilt boundary of Mo (bcc), in which the guest changes", "Hf at the grain boundaries of Mo (bcc), in which the boundary changes", "Hf at the Σ9 (221)[1-10] symmetric tilt boundary of bcc metals, in which the host changes"], "method": "Plane-wave PAW r²SCAN, at a cutoff of 450 eV, with no spin–orbit coupling, zero-point energy or entropy. The periodic cell has 144 sites and one guest for every 0.89 nm² of the boundary, 9.5 Å from its images. Its size is fixed, and its second boundary, whose atoms are held, is 12.9 Å away. The learned potential PET-MAD proposed forms at the boundary from 30 starts. r²SCAN relaxed 7 of those forms, mostly the likeliest to be lowest. The perfect crystal, in a cell of 128 sites, was searched likewise. The starts had the guest both on sites and in holes, and an atom that it replaces goes to the perfect crystal. A guest beside a vacancy wasn't tried, and a large one may lie lower there. Relaxations ran to 0.015 eV/Å, looser than the program's default, on 4 k-points with a Gaussian smearing of 0.25 eV. Each energy is a single point on 26 k-points, at a smearing of 0.15 eV, with a search for lower electronic states, extrapolated to no smearing. In those the program solves a few k-points and interpolates to the rest, which isn't its default, and the search's trials take a coarser mesh. The other cells' meshes are about as dense. The other methods are such single points on r²SCAN's lowest structures, scaled to their own volume of Mo: PBEsol (300 eV, lengths × 0.9932) and RPBE (300 eV, lengths × 1.008). Neighbours are an element's atoms up to 1.25 times as far as its nearest. A segregation energy is a form's energy less that of the guest's lowest form in the perfect crystal, so a negative one means that the boundary binds it. Whether the guest would dissolve or precipitate isn't tested.", "known_errors": "In our tests on 14 cases in metals, twice the area moved the lowest segregation energy by 0.04 eV on average (6% of the mean size, and at most 0.20 eV), and the change in the work of separation by 0.05 eV on average (5% of the mean size, and at most 0.39 eV). Harder searches on other potentials found a form over 0.05 eV lower, in the bulk or at the boundary, in none of 40 random cases, and on the faces in 1 of 40.", "lab_check": "This sort missed its lab check, of segregation energies in metals. Differences between guests' enthalpies in one metal were off by 0.43 eV, or 139% of their measured size. The median of three of our higher-energy boundaries stood for a polycrystal. Ours is the lowest site's energy at 0 K, while a measurement is made hot, and averages over many sites.", "clean_boundary": {"method": "r²SCAN", "crystal": "bcc", "sigma": 9, "disorientation_deg": 38.94, "energy_J_m2": 2.258, "excess_volume_A": 0.25, "work_of_separation_J_m2": 4.32, "roomiest_hole_radius_A": 2.11, "roomiest_hole_radius_in_the_bulk_A": 1.76, "repeat_in_coincidence_cells": 1, "found_by": "A search of 2,427 trials on interatomic potentials, ranked by the learned PET-MAD, varied the grains' slide, the boundary's number of atoms and its repeat, at the crystal's composition. r²SCAN relaxed the lowest candidates, and this is the lowest of those that ended soundly, or the simplest that ties with it. Another form lies within 3% of its energy."}, "in_the_perfect_crystal": [{"form": "in place of Mo", "r²SCAN": {"site_without_the_guest": {"neighbours": "14 Mo at a mean 2.91 Å", "Voronoi_volume_A3": 15.6}, "guest_to_neighbours_A": {"Mo": [2.78, 2.78, 2.78, 2.78, 2.78, 2.78, 2.78, 2.78, 3.16, 3.16, 3.16, 3.16, 3.16, 3.16]}, "guest_Voronoi_volume_A3": 16.3, "largest_move_of_the_host_A": 0.05, "guest_Bader_charge_e": 1.18}}], "at_the_boundary": [{"form": "in place of Mo, 1.0 Å from the plane (the roomiest site)", "such_places_per_nm2": 3.36, "r²SCAN": {"site_without_the_guest": {"neighbours": "13 Mo at a mean 3.01 Å", "Voronoi_volume_A3": 18.6}, "guest_off_that_site_A": 0.39, "guest_to_neighbours_A": {"Mo": [2.79, 2.79, 2.94, 2.95, 2.95, 2.95, 3.08, 3.16, 3.25, 3.3, 3.34, 3.35, 3.36]}, "guest_Voronoi_volume_A3": 19.8, "largest_move_of_the_host_A": 0.12, "guest_Bader_charge_e": 1.37, "segregation_energy_eV": -1.23}}, {"form": "in place of Mo, 1.1 Å from the plane", "such_places_per_nm2": 3.36, "r²SCAN": {"site_without_the_guest": {"neighbours": "12 Mo at a mean 2.92 Å", "Voronoi_volume_A3": 17.2}, "guest_to_neighbours_A": {"Mo": [2.78, 2.79, 2.86, 2.89, 2.89, 2.98, 2.98, 3.05, 3.1, 3.14, 3.16, 3.35, 3.35, 3.41]}, "guest_Voronoi_volume_A3": 18.4, "largest_move_of_the_host_A": 0.17, "guest_Bader_charge_e": 1.28, "segregation_energy_eV": -0.41}}, {"form": "in place of Mo, 2.3 Å from the plane", "such_places_per_nm2": 3.36, "r²SCAN": {"site_without_the_guest": {"neighbours": "13 Mo at a mean 2.91 Å", "Voronoi_volume_A3": 16.4}, "guest_to_neighbours_A": {"Mo": [2.77, 2.79, 2.79, 2.86, 2.87, 2.87, 2.9, 2.91, 2.91, 3.12, 3.22, 3.22, 3.26, 3.3]}, "guest_Voronoi_volume_A3": 17.4, "largest_move_of_the_host_A": 0.11, "guest_Bader_charge_e": 1.28, "segregation_energy_eV": -0.21}}, {"form": "in place of Mo, 0.6 Å from the plane", "such_places_per_nm2": 3.36, "r²SCAN": {"site_without_the_guest": {"neighbours": "14 Mo at a mean 2.98 Å", "Voronoi_volume_A3": 16.9}, "guest_to_neighbours_A": {"Mo": [2.8, 2.8, 2.83, 2.83, 2.86, 2.88, 2.89, 3.0, 3.03, 3.18, 3.29, 3.29, 3.34, 3.34]}, "guest_Voronoi_volume_A3": 18.0, "largest_move_of_the_host_A": 0.11, "guest_Bader_charge_e": 1.17, "segregation_energy_eV": -0.05}}, {"form": "in place of Mo, 3.8 Å from the plane", "such_places_per_nm2": 3.36, "r²SCAN": {"site_without_the_guest": {"neighbours": "14 Mo at a mean 2.91 Å", "Voronoi_volume_A3": 15.7}, "guest_to_neighbours_A": {"Mo": [2.76, 2.76, 2.76, 2.79, 2.81, 2.81, 2.84, 2.95, 3.06, 3.06, 3.14, 3.18, 3.18, 3.19]}, "guest_Voronoi_volume_A3": 16.6, "largest_move_of_the_host_A": 0.22, "guest_Bader_charge_e": 1.22, "segregation_energy_eV": -0.05}}, {"form": "in place of Mo, 3.2 Å from the plane", "such_places_per_nm2": 3.36, "r²SCAN": {"site_without_the_guest": {"neighbours": "12 Mo at a mean 2.87 Å", "Voronoi_volume_A3": 15.8}, "guest_to_neighbours_A": {"Mo": [2.68, 2.75, 2.75, 2.79, 2.79, 2.81, 2.83, 2.85, 3.17, 3.17, 3.2, 3.2, 3.26, 3.26]}, "guest_Voronoi_volume_A3": 16.5, "largest_move_of_the_host_A": 0.08, "guest_Bader_charge_e": 1.16, "segregation_energy_eV": -0.01}}, {"form": "in place of Mo, 0.5 Å from the plane (the tightest site)", "such_places_per_nm2": 3.36, "r²SCAN": {"site_without_the_guest": {"neighbours": "10 Mo at a mean 2.74 Å", "Voronoi_volume_A3": 14.9}, "guest_to_neighbours_A": {"Mo": [2.5, 2.55, 2.65, 2.77, 2.78, 2.82, 2.95, 2.95, 2.97, 2.98, 3.09]}, "guest_Voronoi_volume_A3": 15.9, "largest_move_of_the_host_A": 0.14, "guest_Bader_charge_e": 0.84, "segregation_energy_eV": 0.91}}], "lowest_form": {"segregation_energy_eV": {"r²SCAN": -1.23, "PBEsol": -1.14, "RPBE": -1.17}, "agreement": "The methods agree on the sign. In r²SCAN, PBEsol and RPBE the boundary binds the guest. They span 0.09 eV, or 7% of the largest."}, "cohesion": {"method": "The cell is parted at the weakest cut that was found for the clean boundary (others may be as weak) by 13 Å of vacuum, with a dipole correction, and relaxed. The change in the work of separation is the guest's energy on the faces less that in its lowest form at the boundary (Rice and Wang's measure), so a positive one strengthens it and a negative one embrittles it. This is ideal brittle parting, with no plasticity, and it matters only as far as the guest gathers there. r²SCAN relaxed 3 of the potential's forms on the faces. Some places that would also draw an added Mo atom out of the perfect crystal aren't counted for an added guest.", "lab_check": "This sort passed its lab check, of the sign of a guest's effect on cohesion in metals. Most of those measurements are loose, and the size of the change is unchecked.", "with_the_guest_in_its_lowest_form_on_or_just_under_either_face": {"form": "in place of Mo, 0.6 Å beneath the outermost plane of a face, though open to the vacuum", "r²SCAN": {"site_without_the_guest": {"neighbours": "10 Mo at a mean 2.84 Å"}, "guest_off_that_site_A": 0.33, "guest_to_neighbours_A": {"Mo": [2.82, 2.82, 2.83, 2.83, 2.88, 2.92, 3.03, 3.11, 3.27, 3.27]}, "largest_move_of_the_host_A": 0.1, "guest_Bader_charge_e": 1.09, "change_in_work_function_eV": 0.02, "segregation_energy_eV": -0.76}, "change_in_work_of_separation_eV_per_guest": {"r²SCAN": 0.47, "PBEsol": 0.35, "RPBE": 0.44}, "at_this_coverage": {"r²SCAN": {"J_m2": 0.08, "percent_of_the_clean_work": 2.0}}, "agreement": "The methods agree on the sign. In r²SCAN, PBEsol and RPBE it raises the work of separation of the boundary. They span 0.12 eV, or 26% of the largest."}, "with_the_guest_left_where_that_cut_finds_it": "the same form"}, "structure": {"about": "The lowest form at the boundary, relaxed in r²SCAN, in Å, from the guest outwards. The boundary is normal to z.", "cell": [[6.684, 6.684, 0.0], [-6.684, 6.684, 0.0], [0.0, 0.0, 25.712]], "atoms": "Hf 0.00 0.00 0.00; Mo -2.31 -1.57 -0.04; Mo 2.31 -1.57 -0.04; Mo -2.28 1.28 -1.35; Mo 2.29 1.27 -1.35; Mo -2.28 1.41 1.23; Mo 2.28 1.41 1.23; Mo 0.00 -3.08 -0.04; Mo 0.00 -2.21 2.26; Mo 0.00 2.75 -1.73; Mo 0.00 0.73 3.22; Mo 0.00 -2.36 -2.36; Mo 0.00 0.57 -3.30; Mo 0.00 2.90 1.70; Mo -2.22 -0.76 2.67; Mo 2.22 -0.76 2.67; Mo -2.22 -0.92 -2.77; Mo 2.22 -0.92 -2.77; Mo -2.22 3.67 -0.06; Mo 2.22 3.67 -0.06; Mo -4.48 -0.01 0.41; Mo 4.48 -0.01 0.41; Mo -2.23 -3.78 1.71; Mo 2.23 -3.78 1.71; Mo -2.22 -3.97 -1.72; Mo 2.23 -3.97 -1.72; Mo -2.23 2.03 -3.85; Mo 2.23 2.03 -3.85; Mo 2.23 2.20 3.80; Mo -2.23 2.20 3.80; Mo 0.00 -1.49 4.82; Mo 0.00 -1.67 -4.89; Mo 0.00 5.18 -0.03; Mo -2.23 4.33 -2.39; Mo 2.23 4.33 -2.39; Mo 0.00 -5.31 1.23; Mo 4.47 -2.21 2.28; Mo -4.47 -2.21 2.28; Mo -4.46 0.72 3.25; Mo 4.47 0.72 3.25; Mo -4.46 0.55 -3.30; Mo 4.47 0.55 -3.30; Mo 0.00 3.52 -4.38; Mo 0.00 -5.46 -1.37; Mo 0.00 3.70 4.31; Mo -2.23 -2.98 4.30; Mo 2.23 -2.98 4.30; Mo 2.23 -0.01 5.34; Mo -2.23 -0.01 5.34; Mo -2.22 -3.17 -4.37; Mo 2.23 -3.17 -4.37; Mo -2.22 -0.20 -5.42; Mo 2.23 -0.20 -5.42; Mo 0.00 -4.48 3.79; Mo 0.00 -4.65 -3.85; Mo 0.00 1.48 5.86; Mo 0.00 1.29 -5.94; Mo 0.00 5.76 -2.80; Mo 0.00 5.92 2.69; Mo 4.45 -1.49 4.82; Mo -4.45 -1.49 4.82; Mo -4.45 -1.67 -4.90; Mo 4.45 -1.68 -4.90; Mo -2.23 2.77 -6.47; Mo 2.23 2.77 -6.47; Mo 0.00 -3.71 6.40; Mo -2.23 2.97 6.40; Mo 2.23 2.97 6.40; Mo 0.00 -0.73 7.44; Mo 4.46 1.48 5.87; Mo -4.46 1.48 5.87; Mo -4.45 1.29 -5.94; Mo 4.46 1.29 -5.94; Mo 0.00 -3.91 -6.46; Mo 0.00 -0.94 -7.52; Mo -2.23 -2.22 6.92; Mo 2.23 -2.22 6.92; Mo -2.22 -2.42 -7.00; Mo 2.23 -2.42 -7.00; Mo 0.00 4.26 -7.00; Mo 0.00 4.46 6.92; Mo 2.23 0.75 7.96; Mo -2.23 0.75 7.96; Mo -2.23 0.54 -8.04; Mo 2.23 0.54 -8.04; Mo 0.00 6.49 -5.43; Mo 0.00 6.68 5.36; Mo -4.45 -0.73 7.44; Mo 4.45 -0.73 7.44; Mo -4.45 -0.94 -7.52; Mo 4.46 -0.94 -7.52; Mo 0.00 2.25 8.51; Mo 0.00 2.03 -8.56; Mo 0.00 -2.95 9.01; Mo 0.00 -3.15 -9.07; Mo -2.23 -4.43 8.51; Mo 2.23 -4.43 8.51; Mo -4.45 2.03 -8.56; Mo 4.46 2.03 -8.56; Mo 0.00 -5.94 7.96; Mo 2.23 -1.47 9.58; Mo -2.23 -1.47 9.58; Mo 2.23 3.53 -9.07; Mo -2.23 3.54 -9.07; Mo 2.23 3.73 9.01; Mo -2.23 3.73 9.01; Mo -2.23 -1.68 -9.63; Mo 2.23 -1.68 -9.63; Mo 0.00 0.01 10.06; Mo 0.00 -6.14 -8.05; Mo 0.00 -0.20 -10.19; Mo -2.23 1.45 10.47; Mo 2.23 1.45 10.47; Mo 0.00 5.00 -9.63; Mo -2.23 1.24 -10.60; Mo 2.23 1.24 -10.60; Mo 0.00 5.21 9.58; Mo -4.45 0.01 10.06; Mo 4.45 0.01 10.06; Mo -4.45 -0.20 -10.19; Mo 4.46 -0.20 -10.19; Mo 0.00 2.81 -11.16; Mo 0.00 3.06 11.19; Mo 0.00 -2.15 11.49; Mo 0.00 -5.24 10.47; Mo 0.00 -2.37 -11.65; Mo 0.00 -5.44 -10.60; Mo -2.23 -3.62 11.19; Mo 2.23 -3.62 11.19; Mo -2.23 -3.88 -11.16; Mo 2.23 -3.88 -11.16; Mo -4.45 -2.15 11.49; Mo 4.46 -2.15 11.49; Mo -2.23 4.31 -11.65; Mo 2.23 4.31 -11.65; Mo -2.23 -0.96 -12.46; Mo 2.23 -0.96 -12.46; Mo 0.00 0.55 12.83; Mo -2.23 2.06 12.80; Mo 2.23 2.06 12.80; Mo -4.45 0.55 12.83; Mo 4.46 0.55 12.83; Mo 0.00 -4.62 12.80; Mo 0.00 5.72 -12.46"}, "run_times": ["relaxations with the learned potential PET-MAD, which propose the guest's sites, 3 runs (128 to 144 atoms): 93 to 219 s each on 16 vCPUs (AMD EPYC).", "r²SCAN relaxation, 13 runs (128 to 144 atoms): 177 to 1,056 s each on 8 vCPUs (AMD EPYC, AMD EPYC 9755, Intel Xeon).", "r²SCAN single point, with a search for lower electronic states, in the DFT code, 9 runs (128 to 144 atoms): 340 to 3,189 s each on 16 vCPUs (AMD EPYC, Intel Xeon, Intel Xeon Platinum 8124M).", "r²SCAN single point, with a search for lower electronic states, in the DFT code, 3 runs (128 to 144 atoms): 34 to 91 s each on one H100.", "PBEsol stresses of the perfect crystal, for its lattice, in the DFT code (1 atoms): 5 s on 16 vCPUs (AMD EPYC).", "PBEsol single point, with a search for lower electronic states, in the DFT code, 2 runs (128 to 144 atoms): 22 to 27 s each on one H100.", "PBEsol single point, with a search for lower electronic states, in the DFT code, 2 runs (128 to 144 atoms): 144 to 320 s each on 16 vCPUs (AMD EPYC).", "RPBE stresses of the perfect crystal, for its lattice, in the DFT code (1 atoms): 4 s on 16 vCPUs (AMD EPYC).", "RPBE single point, with a search for lower electronic states, in the DFT code, 2 runs (128 to 144 atoms): 16 to 35 s each on one H100.", "RPBE single point, with a search for lower electronic states, in the DFT code, 2 runs (128 to 144 atoms): 100 to 435 s each on 16 vCPUs (AMD EPYC).", "PBEsol single point, with a search for lower electronic states, in the DFT code, 2 runs (144 atoms): 23 to 28 s each on one H200.", "RPBE single point, with a search for lower electronic states, in the DFT code, 2 runs (144 atoms): 20 to 29 s each on one H200.", "r²SCAN relaxation, in which at least one calculation stopped for want of memory: 480 s on 8 vCPUs (AMD EPYC).", "r²SCAN relaxation (144 atoms): 19 s on one H200.", "r²SCAN relaxation, 3 runs (144 atoms): 426 to 1,319 s each on 16 vCPUs (AMD EPYC, Intel Xeon).", "r²SCAN relaxation (144 atoms): 25 s on one H100.", "r²SCAN single point, with a search for lower electronic states, in the DFT code (144 atoms): 61 s on one H200."]}